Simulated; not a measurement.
{"film": "amorphous In–Ga–Zn oxide (In:Ga:Zn = 1:3:2)", "defect": "an oxygen vacancy", "series": "Oxygen vacancies in amorphous In–Ga–Zn oxide (In:Ga:Zn = 1:3:2), from site to site", "method": "Plane-wave PAW DFT in our DFT code, at the one k-point (¼, ¼, ¼) and at the film's own fixed lattice. r²SCAN found the structures, with the middle of a smooth cutoff at 330 eV in the searches and then at 540 eV. HSE06, DD-PBE0 and HISS are single points at those structures, at 510 eV. DD-PBE0 has 1/ε∞ = 0.294 of exact exchange, by the film's calculated ε∞, and HISS is a double range-separated hybrid. An even number of electrons was relaxed without spin, and then tested for a lower magnetic state in r²SCAN, but in the hybrids only at saddles with a narrow gap. \"HSE06, relaxed\" is no single point, but has each structure converged again in HSE06. At each charge DFT relaxed starting structures about the site, and for a full shell that stayed there a learned potential proposed more. The lowest form at the site was taken, which needn't be the lowest in the cell. Where hops were searched, it then settled, step by step, into any lower minimum that it reaches with its electrons kept, either over less than 0.2 eV or, if that minimum is no hop away, by a way no higher than its lowest hop. Values are for the settled form unless they say otherwise. A vacancy lies at that O site of the perfect film which is left over when all O are matched to those by the least movement, so it can move while trapped electrons stay on some of the same metals. An ionised one often settles at another site, and its main level then includes that move. Annealing, which wasn't done, would let an ionised one find lower sites and the glass close up further about it, and so raise its levels. A hop moves an O or H by over 1.5 Å to another site, or changes what an H is bonded to. It keeps any trapped electrons at every minimum and saddle on its way, and in r²SCAN has a barrier back of at least 0.15 eV. Its barrier is r²SCAN's highest saddle over the start, with no zero-point energy or correction for images. Where it has several, those within 0.1 eV of that one were tested too, and some lower ones, as where its prefactor is large. Its rate adds the waiting time over any of them that lengthens the wait by a quarter or more in some method. An untested one may still be the slowest. A rate is along that one way, and counts no time in any minimum but the start. A hop's end may fall further. A single hop may be undone, so these aren't the activation energies of diffusion. Climbing-image nudged elastic bands (NEBs) ran towards the likeliest neighbouring minima. A saddle was sought at each hump, and any that converged was relaxed down both sides, until saddles, or NEBs with no hump, joined the two ends, or a few rounds had run. The lowest hops found are given, with each sort of end in turn. Rates are from harmonic transition-state theory with quantum modes and no thermal expansion, times Skodje and Truhlar's tunnelling factor for a parabolic barrier. A prefactor is one saddle's rate divided by exp(−barrier/kT), so it includes the zero-point energy, which the barrier leaves out. Every method's rate has r²SCAN's prefactor, in which any other mode within 15 cm⁻¹ of zero counts as 15. The modes are the whole cell's, at the lower cutoff. Structures and charges are r²SCAN's. In, Ga and Zn count as bonded to O within 2.65, 2.35 and 2.5 Å, and to H within 2.45, 2.2 and 2.25. A bond to O is broken or made if it passes that by 0.15 Å on both sides. Coordinates are in Å from the O, the vacant site, the H or the middle of two H.", "film's_making": "The film is modelled by 8 cubic, periodic and stoichiometric cells of 168 atoms, with no surface and no hydrogen of their own. A learned potential cooled each from a melt, at 10 K/ps from 1,900 to 700 K, at no pressure. r²SCAN relaxed the cells to zero pressure, though a cube keeps a shear stress of about 1 GPa, and aged them: it put a vacancy (neutral, and +2) or a proton at each O, or a hydride beside each metal atom, relaxed, undid that and relaxed again, and kept any form that was over 0.04 eV lower with no O–O or metal–metal bond. A wider search can still find lower ones. A sputtered or ALD film isn't made so, and its structure may differ.", "known_errors": "At 34 sites r²SCAN's search was repeated with twice the effort and another seed. Of their 50 lowest barriers, 37 stayed within 0.05 eV. The rest moved by a median of 24%, and three several-fold, mostly as the defect began in another form. At the full cutoff and with opposite finite differences, 12 hops' r²SCAN prefactors moved by 0.08 of a decade (root mean square; 20%), but the harmonic approximation itself wasn't tested. Converged again in cells eight times as large, in r²SCAN at the lower cutoff, 61 barriers moved by 0.10 eV (root mean square; 12% of their mean), and most where the defect rearranges the film widely. Nine more had saddles whose filled level lay over r²SCAN's conduction edge or within 0.3 eV of it, and at least four of those ionised. Even with their electrons kept at the defect, the nine fell by 25% on average (17% in HSE06 at those structures), and two by over 75%. At the same structures, 31 r²SCAN barriers differed in VASP by 0.05 eV (root mean square; 6%). Against the RPA at the same structures, 36 barriers of defects with H were on average 12% lower in r²SCAN, and 7 to 8% in HSE06 and DD-PBE0, while HISS's scattered by 12%. For 24 of bare vacancies, the root mean square difference was 5% in HSE06 and DD-PBE0, 10% in r²SCAN and 14% in HISS. ", "lab_check": "We found no measured barrier or rate that is known to be this defect's, so these values are unchecked. Models of films' anneals and transistors' drift that were built on like calculations have missed their tests against measurements.", "cell": {"atoms": "In12 Ga36 Zn24 O96", "side_Å": 12.84, "film's_density_g/cm³": 5.48}, "site": "cell 8, site 142 (Ga3), an O that was chosen at random, apart from its cell's others", "charges": [{"charge": "+2", "start": {"vacant_O_site_in_the_perfect_film": {"its_metals_(and_how_many_O_each_has)": "Ga at 1.85 Å (4 O), Ga at 1.87 Å (4 O), Ga at 1.89 Å (4 O)", "Bader_charge_e": -1.33, "electron's_potential_energy_over_the_mean_at_O_eV": -1.08}}, "search": "13 relaxations at neighbouring places, 33 NEBs and 36 saddles", "hops": [{"hop": "the vacancy moves", "saddles_on_the_way": 2, "at_the_highest": "a rearrangement on the way", "film's_change": {"furthest_move": "O by 1.68 Å", "move_over_0.5_Å": "6 O, 2 Ga and 4 Zn", "bonds_broken": "2 Ga–O and 6 Zn–O", "bonds_made": "4 Ga–O and 4 Zn–O"}, "saddle": {"its_unstable_mode_moves_most": "O", "moving_O's_metals": "Ga at 1.80 Å (4 O), Ga at 1.82 Å (4 O)", "atoms_within_3.5_Å_of_the_moving_O_xyz": "O 0.00 0.00 0.00; Ga -0.50 1.04 1.37; Ga 0.27 -1.27 -1.27; Ga -2.42 -0.08 -1.19; O 1.88 -0.58 -1.93; O -0.17 2.74 0.68; O -1.25 -1.10 -2.32; Ga 2.85 -0.07 -0.25; Ga -0.36 2.66 -1.16; O -1.89 1.68 -1.51; O -0.49 -1.76 2.38; O 0.65 0.95 2.84; O 0.56 -3.00 -0.73; O -2.14 0.76 2.23; O -3.09 -1.04 0.27; Zn -2.31 -1.28 2.08; Zn -0.04 -3.20 1.16", "imaginary_wavenumber_cm⁻¹": 147}, "end": {"metals_about_the_emptied_site": "GaZn3"}, "end_over_the_start_eV": {"r²SCAN": -0.73, "HSE06": -0.77, "DD-PBE0": -0.77, "HISS": -0.86, "HSE06, relaxed": -0.78}, "barrier_eV": {"r²SCAN": 0.59, "HSE06": 0.65, "DD-PBE0": 0.69, "HISS": 0.76, "HSE06, relaxed": 0.64}, "barrier's_range_across_methods": {"eV": 0.16, "percent_of_their_mean": 25}, "zero-point_change_eV": -0.08, "other_saddles_that_slow_it": [{"over_r²SCAN's_highest_eV": {"r²SCAN": -0.14, "HSE06": -0.1, "DD-PBE0": -0.09, "HISS": -0.07}, "imaginary_wavenumber_cm⁻¹": 124, "zero-point_change_eV": -0.07, "prefactor_THz": {"100 °C": 70.0, "250 °C": 53.0, "400 °C": 47.0}}], "rates": {"100 °C": {"prefactor_THz": 82.0, "log10_of_the_rate_per_second": {"r²SCAN": 5.9, "HSE06": 5.2, "DD-PBE0": 4.6, "HISS": 3.6, "HSE06, relaxed": 5.2}, "range_in_decades": 2.3}, "250 °C": {"prefactor_THz": 60.0, "log10_of_the_rate_per_second": {"r²SCAN": 8.0, "HSE06": 7.5, "DD-PBE0": 7.1, "HISS": 6.4, "HSE06, relaxed": 7.5}, "range_in_decades": 1.7}, "400 °C": {"prefactor_THz": 53.0, "log10_of_the_rate_per_second": {"r²SCAN": 9.2, "HSE06": 8.8, "DD-PBE0": 8.5, "HISS": 7.9, "HSE06, relaxed": 8.8}, "range_in_decades": 1.3}}, "notes": ["Its rates count the other saddle given too, while the barrier and the prefactor beside them are those of r²SCAN's highest alone. A height over it is from single points at both saddles, as the search left them, with spin tested only at a narrow gap. Relaxed HSE06 takes HSE06's."]}, {"hop": "the vacancy moves", "saddles_on_the_way": 4, "at_the_highest": "a rearrangement on the way", "film's_change": {"furthest_move": "O by 1.71 Å", "move_over_0.5_Å": "9 O, 5 Ga and 1 Zn", "bonds_broken": "1 In–O, 4 Ga–O and 4 Zn–O", "bonds_made": "1 In–O, 3 Ga–O and 3 Zn–O"}, "saddle": {"its_unstable_mode_moves_most": "O", "moving_O's_metals": "Ga at 1.85 Å (4 O), In at 2.09 Å (6 O)", "atoms_within_3.5_Å_of_the_moving_O_xyz": "O 0.00 0.00 0.00; Ga 1.67 0.20 0.78; In -1.05 -0.50 1.74; Ga 0.74 -1.74 -1.59; Zn -2.34 -0.60 -1.08; O 2.50 -0.47 -0.80; O 1.05 -0.41 2.47; O -1.13 -2.16 -1.26; Zn -1.53 2.39 -0.30; O -2.02 1.26 -1.77; O 0.60 -0.37 -2.89; Ga -0.53 1.11 -2.80; O -2.98 -0.06 0.74; Zn -0.49 -3.16 0.57; O -0.16 3.15 0.97; O 2.44 1.64 1.63; O 1.27 -3.20 -0.46; O 0.82 2.32 -2.45", "imaginary_wavenumber_cm⁻¹": 102}, "end": {"metals_about_the_emptied_site": "InGaZn2"}, "end_over_the_start_eV": {"r²SCAN": 0.81, "HSE06": 0.96, "DD-PBE0": 1.01, "HISS": 1.12, "HSE06, relaxed": 0.93}, "barrier_eV": {"r²SCAN": 1.08, "HSE06": 1.23, "DD-PBE0": 1.28, "HISS": 1.41, "HSE06, relaxed": 1.22}, "barrier's_range_across_methods": {"eV": 0.33, "percent_of_their_mean": 27}, "zero-point_change_eV": -0.06, "other_saddles_that_slow_it": [{"over_r²SCAN's_highest_eV": {"r²SCAN": -0.06, "HSE06": -0.18, "DD-PBE0": -0.2, "HISS": -0.23}, "imaginary_wavenumber_cm⁻¹": 75, "zero-point_change_eV": -0.04, "prefactor_THz": {"100 °C": 35.0, "250 °C": 31.0, "400 °C": 30.0}}, {"over_r²SCAN's_highest_eV": {"r²SCAN": -0.1, "HSE06": -0.11, "DD-PBE0": -0.12, "HISS": -0.11}, "imaginary_wavenumber_cm⁻¹": 54, "zero-point_change_eV": -0.05, "prefactor_THz": {"100 °C": 74.0, "250 °C": 61.0, "400 °C": 56.0}}, {"over_r²SCAN's_highest_eV": {"r²SCAN": -0.12, "HSE06": -0.18, "DD-PBE0": -0.2, "HISS": -0.19}, "imaginary_wavenumber_cm⁻¹": 76, "zero-point_change_eV": -0.05, "prefactor_THz": {"100 °C": 62.0, "250 °C": 53.0, "400 °C": 49.0}}], "rates": {"100 °C": {"prefactor_THz": 210.0, "log10_of_the_rate_per_second": {"r²SCAN": -0.6, "HSE06": -2.3, "DD-PBE0": -3.0, "HISS": -4.8, "HSE06, relaxed": -2.2}, "range_in_decades": 4.2}, "250 °C": {"prefactor_THz": 170.0, "log10_of_the_rate_per_second": {"r²SCAN": 3.3, "HSE06": 2.3, "DD-PBE0": 1.8, "HISS": 0.5, "HSE06, relaxed": 2.3}, "range_in_decades": 2.8}, "400 °C": {"prefactor_THz": 160.0, "log10_of_the_rate_per_second": {"r²SCAN": 5.5, "HSE06": 4.8, "DD-PBE0": 4.4, "HISS": 3.4, "HSE06, relaxed": 4.8}, "range_in_decades": 2.1}}, "notes": ["Its rates count the other saddles given too, while the barrier and the prefactor beside them are those of r²SCAN's highest alone. A height over it is from single points at both saddles, as the search left them, with spin tested only at a narrow gap. Relaxed HSE06 takes HSE06's."]}, {"hop": "the vacancy moves", "saddles_on_the_way": 1, "film's_change": {"furthest_move": "O by 1.81 Å", "move_over_0.5_Å": "7 O and 2 Zn", "bonds_broken": "1 In–O, 1 Ga–O and 3 Zn–O", "bonds_made": "2 Ga–O and 5 Zn–O"}, "saddle": {"its_unstable_mode_moves_most": "O", "moving_O's_metals": "Ga at 1.79 Å (4 O), Ga at 1.97 Å (5 O)", "atoms_within_3.5_Å_of_the_moving_O_xyz": "O 0.00 0.00 0.00; Ga 0.54 1.69 -0.23; Ga -1.63 0.23 -1.07; O -0.82 1.85 -1.67; O -1.90 -1.63 -1.00; Zn 2.62 -0.65 0.00; Zn -2.28 -1.66 1.14; O 1.31 2.41 1.35; O 1.98 -1.98 1.42; O -2.98 1.26 -0.03; O 0.30 0.39 3.34; O 1.66 2.83 -1.14", "imaginary_wavenumber_cm⁻¹": 64}, "end": {"metals_about_the_emptied_site": "GaZn2"}, "end_over_the_start_eV": {"r²SCAN": 0.39, "HSE06": 0.45, "DD-PBE0": 0.51, "HISS": 0.66, "HSE06, relaxed": 0.45}, "barrier_eV": {"r²SCAN": 1.23, "HSE06": 1.31, "DD-PBE0": 1.37, "HISS": 1.54, "HSE06, relaxed": 1.31}, "barrier's_range_across_methods": {"eV": 0.31, "percent_of_their_mean": 23}, "zero-point_change_eV": -0.09, "rates": {"100 °C": {"prefactor_THz": 360.0, "log10_of_the_rate_per_second": {"r²SCAN": -2.1, "HSE06": -3.1, "DD-PBE0": -4.0, "HISS": -6.3, "HSE06, relaxed": -3.1}, "range_in_decades": 4.2}, "250 °C": {"prefactor_THz": 260.0, "log10_of_the_rate_per_second": {"r²SCAN": 2.5, "HSE06": 1.8, "DD-PBE0": 1.2, "HISS": -0.4, "HSE06, relaxed": 1.8}, "range_in_decades": 3.0}, "400 °C": {"prefactor_THz": 220.0, "log10_of_the_rate_per_second": {"r²SCAN": 5.1, "HSE06": 4.6, "DD-PBE0": 4.1, "HISS": 2.8, "HSE06, relaxed": 4.6}, "range_in_decades": 2.3}}}]}, {"charge": "0", "start": {"vacant_O_site_in_the_perfect_film,_which_isn't_the_chosen_one": {"its_metals_(and_how_many_O_each_has)": "Ga at 1.83 Å (4 O), Ga at 1.84 Å (4 O), Ga at 1.92 Å (4 O)", "Bader_charge_e": -1.31, "electron's_potential_energy_over_the_mean_at_O_eV": -0.7}, "trapped_electrons": {"of_the_highest_filled_level": "Ga with 3 O has 21% (and gains 0.66 e), Ga with 3 O has 17% (and gains 0.55 e)", "closest_of_those_metals": "Ga–Ga at 2.39 Å, against 3.20 in the perfect film"}}, "search": "21 relaxations at neighbouring places, 73 NEBs and 82 saddles", "ionising": "It can give electrons to the conduction band. In r²SCAN the lowest such way found has its top 0.92 eV over the start. That is only an upper bound, and has no rate, since the band lies well over its true edge at this k-point.", "hops": [{"hop": "the vacancy moves", "saddles_on_the_way": 3, "at_the_highest": "a rearrangement on the way", "film's_change": {"furthest_move": "O by 1.73 Å", "move_over_0.5_Å": "8 O, 3 Ga and 1 Zn", "bonds_broken": "6 Ga–O and 3 Zn–O", "bonds_made": "1 In–O, 2 Ga–O and 3 Zn–O"}, "saddle": {"its_unstable_mode_moves_most": "O", "moving_O's_metals": "Ga at 1.87 Å (4 O), In at 2.07 Å (6 O)", "atoms_within_3.5_Å_of_the_moving_O_xyz": "O 0.00 0.00 0.00; Ga 1.70 0.07 0.78; In -1.07 -0.58 1.67; Ga 0.77 -1.84 -1.70; O 2.41 -0.51 -0.93; O 1.03 -0.49 2.46; Zn -2.39 -0.69 -1.19; Zn -1.57 2.30 -0.37; O -1.14 -2.21 -1.38; O -2.04 1.16 -1.86; O 0.56 -0.47 -3.01; O -3.03 -0.14 0.63; Ga -0.55 1.02 -2.89; O -0.22 3.10 0.91; O 2.42 1.58 1.57; Zn -0.52 -3.23 0.45; O 1.25 -3.22 -0.51", "imaginary_wavenumber_cm⁻¹": 101}, "end": {"trapped_electrons": "weren't traced to particular atoms", "metals_about_the_emptied_site": "Ga3"}, "end_over_the_start_eV": {"r²SCAN": 0.6, "HSE06": 0.7, "DD-PBE0": 0.75, "HISS": 0.82, "HSE06, relaxed": 0.7}, "barrier_eV": {"r²SCAN": 0.85, "HSE06": 0.95, "DD-PBE0": 1.0, "HISS": 1.11, "HSE06, relaxed": 0.95}, "barrier's_range_across_methods": {"eV": 0.26, "percent_of_their_mean": 27}, "zero-point_change_eV": -0.04, "rates": {"100 °C": {"prefactor_THz": 49.0, "log10_of_the_rate_per_second": {"r²SCAN": 2.2, "HSE06": 0.9, "DD-PBE0": 0.2, "HISS": -1.4, "HSE06, relaxed": 0.9}, "range_in_decades": 3.6}, "250 °C": {"prefactor_THz": 44.0, "log10_of_the_rate_per_second": {"r²SCAN": 5.4, "HSE06": 4.5, "DD-PBE0": 4.0, "HISS": 2.9, "HSE06, relaxed": 4.5}, "range_in_decades": 2.5}, "400 °C": {"prefactor_THz": 42.0, "log10_of_the_rate_per_second": {"r²SCAN": 7.2, "HSE06": 6.5, "DD-PBE0": 6.1, "HISS": 5.3, "HSE06, relaxed": 6.5}, "range_in_decades": 2.0}}}]}], "note_on_the_runs": "A run of rough relaxations has up to four, with the time of all and the steps of the longest.", "run_times": ["rough r²SCAN relaxations of a search, in our DFT code, 7 runs (167 atoms): 95 to 605 s each on 8 vCPUs (AMD EPYC).", "rough r²SCAN bands, with their saddles and descents, in our DFT code, 68 runs (167 atoms): 117 to 5,619 s each on 8 vCPUs (AMD EPYC, AMD EPYC 9755, Intel Xeon).", "r²SCAN saddle search and single point, in our DFT code, 4 runs (167 atoms): 232 to 320 s each on 8 vCPUs (AMD EPYC, Intel Xeon).", "single points in HSE06, DD-PBE0, HISS, with the search for lower states, in our DFT code, 7 runs (167 atoms): 37 to 57 s each on one H100.", "HSE06 saddle search and single point, in our DFT code, 4 runs (167 atoms): 27 to 38 s each on one H100.", "r²SCAN relaxation and single point, in our DFT code, 3 runs (167 atoms): 222 to 363 s each on 8 vCPUs (AMD EPYC).", "HSE06 relaxation and single point, in our DFT code, 3 runs (167 atoms): 23 to 30 s each on one H100.", "the whole cell's rough r²SCAN force constants, by finite differences, in our DFT code, 11 runs (167 atoms): 159 to 183 s each on one H100.", "single points in HSE06, DD-PBE0, HISS, with the search for lower states, in our DFT code (167 atoms): 45 s on one H200.", "HSE06 relaxation and single point, in our DFT code (167 atoms): 29 s on one H200.", "rough r²SCAN relaxations of a search, in our DFT code, 5 runs (167 atoms): 159 to 707 s each on 4 vCPUs (AMD EPYC, Intel Xeon).", "rough r²SCAN bands, with their saddles and descents, in our DFT code, 38 runs (167 atoms): 237 to 7,258 s each on 4 vCPUs (AMD EPYC, Intel Xeon).", "r²SCAN saddle search and single point, in our DFT code (167 atoms): 14 s on one H100.", "r²SCAN relaxation and single point, in our DFT code (167 atoms): 13 s on one H100.", "single points in r²SCAN, HSE06, DD-PBE0, HISS, with the search for lower states, in our DFT code, 8 runs (167 atoms): 39 to 115 s each on one H100."]}